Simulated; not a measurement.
{"formula": "Ca2CuGa7", "space_group": "P4mm", "property": "Bader charges", "method": {"name": "r²SCAN, with Bader's analysis of the density", "program": "our DFT code", "known_error": "In our tests on over 100 crystals, our DFT code's and VASP's mean charges of an element differed by 0.01 e in the median, and by about 0.3 e at most, in perchlorates, where our DFT code's match a calculation with all the electrons."}, "notes": ["Sites are numbered by element in the order of the structure's list, and are given only where an element's atoms differ by 0.05 e or more.", "A Bader charge is not an oxidation state: in a salt it's usually smaller, and in an alloy it also counts how the atoms share the space.", "Our own script averages the atoms' charges, and gives any maximum of the density on a bond between two like atoms of a non-metal or metalloid to those atoms.", "Electrons between the atoms, as in an electride, count as an atom's unless the density has a maximum there."], "caution": "The crystal's structure or ground state is in some doubt; see the notes after the results.", "values": {"mean_charges_e": {"Ca": 1.39, "Cu": -0.57, "Ga": -0.32}, "charges_of_unlike_sites_e": {"Ga1": -0.47, "Ga2": -0.61, "Ga3": -0.53, "Ga4": -0.12, "Ga5": -0.19}, "mean_basin_volumes_Å3": {"Ca": 14.3, "Cu": 18.0, "Ga": 20.3}}, "structure": {"cell": {"a": 4.146, "c": 10.996}, "sites": [["Ca", "1a", 0, 0, 0], ["Ca", "1b", 0.5, 0.5, 0.4883], ["Cu", "1a", 0, 0, 0.3768], ["Ga", "1a", 0, 0, 0.5947], ["Ga", "1b", 0.5, 0.5, 0.1073], ["Ga", "1b", 0.5, 0.5, 0.8827], ["Ga", "2c", 0.5, 0, 0.2522], ["Ga", "2c", 0.5, 0, 0.7415]], "relaxed_in": "r²SCAN", "starting_structure": "a guess, made by putting other elements into another crystal's structure, and relaxing or resizing it with learned potentials"}, "ground_state": {"method": "r²SCAN", "program": "our DFT code", "energy_above_hull_meV_per_atom": 0, "magnetic_order": "none"}, "notes_on_the_results": {"notes": ["The remaining notes are on the crystal's structure and ground state.", "Learned potentials relaxed some other structures of this formula and put them higher, and DFT didn't calculate them, so one may still be lower."]}, "run_times": {"this_property": ["Our DFT code, r²SCAN single point with Bader charges (10 atoms, 432 k-points): 39 s on 4 vCPUs (AMD EPYC)."]}}